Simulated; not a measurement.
{"material": "Pa-3 RuSe₂(100) on I-42d CdSiAs₂(101)", "family": "junctions of semiconductors and insulators", "design": {"substrate": "CdSiAs2", "film": "RuSe2", "fit": 1}, "method": "One abrupt interface between two stoichiometric slabs in vacuum, at 0 K, with the film strained to the substrate. Indices are on the axes of each space group's standard setting. Each crystal was relaxed beforehand in r²SCAN+rVV10 in VASP. The learned potential PET-MAD ranked its faces and endings, and with D3 chose the arrangement, and but for magnetic metals and some other magnets set the film's thinning and inner displacements and each slab's far face, which DFT holds as they are. r²SCAN+rVV10 in our DFT code (PAW, 480 eV, dipole correction) relaxed up to 6 Å on each side of the interface, and the same atoms of each slab alone, for up to three pairs of endings. The values are those of the pair with the highest work of separation less the cost of its two cuts, which is the potential's less what the bare slabs gain in DFT. Band edges are those of the unstrained bulk crystals in HSE06, plus any spin–orbit shift from r²SCAN in VASP, lined up by the atoms' potentials in each slab's middle, and followed to the interface along any field there.", "check_against_measurements": {"summary": "The valence offsets were compared with published measurements on 103 pairs, whatever face was measured, and the conduction offsets on 40, many of them derived from measured gaps. They were 0.91 and 0.93 eV off (root mean square). Half of the valence offsets were within 0.38 eV, but 19 missed by over 1 eV, and the worst by 3.9 eV. Sorted afterwards, those with a face that is said to be made neutral by a partly filled plane, or with a warning of a field, did no better than predicting no change, and those with a gap of over 6 eV were about 1.2 eV off. The work and the dipole are unchecked. About a fifth of the library was added after this comparison: most of its magnets, ordered alloys and semimetals, every crystal of over 24 atoms, and those with Pr, Nd or a noble gas.", "properties": {"valence offset": {"bar": "missed, with a mean error in a change of 0.92 eV, against a bar of 0.35 and 1.76 for predicting no change", "least_change_taken_as_resolved": "0.95 eV"}, "conduction offset": {"bar": "missed, with a mean error in a change of 0.70 eV, against a bar of 0.35 and 1.42 for predicting no change", "least_change_taken_as_resolved": "0.95 eV"}}}, "known_limit": "Our DFT code often warns that a k-mesh, which is shifted off Γ, lacks the crystal's symmetry. For 107 bulk crystals with that warning, the HSE06 gaps were within 0.1 eV of VASP's. Its effect on the slabs is untested.", "warnings": ["Nothing tests how far the two crystals would react in time, or whether this interface could be grown. Other faces, endings or oxygen contents can give very different values."], "caution": "Some of these results are doubtful; see the notes after them.", "substrate": {"formula": "CdSiAs2", "space_group": "I-42d", "lattice_lengths_A": [5.9, 5.9, 10.918], "face": "(101)", "cells_in_the_ending": 2, "outer_planes_before_relaxing": "Cd, As at 0.6 Å, Cd at 1.3 Å, As₂ at 2.2 Å", "on_the_relaxed_bare_face": "each element's outermost atom lies at a depth of 0.0 Å for As, 0.5 Å for Cd and 2.1 Å for Si", "hse06_gap_eV": 1.45, "r2scan_rvv10_gap_without_spin_orbit_coupling_eV": 1.13, "spin_orbit_coupling_included": true, "bare_ionisation_energy_eV": 5.1, "bare_electron_affinity_eV": 3.65}, "film": {"formula": "RuSe2", "space_group": "Pa-3", "lattice_lengths_A": [5.957, 5.957, 5.957], "face": "(100)", "cells_in_the_ending": 1, "outer_planes_before_relaxing": "Se₂, Ru₂ at 0.7 Å, Se₂ at 1.4 Å, Se₂ at 3.0 Å", "on_the_relaxed_bare_face": "each element's outermost atom lies at a depth of 0.0 Å for Se and 0.8 Å for Ru", "note": "The lattice lengths are the unstrained crystal's, and the bare levels the strained film's.", "hse06_gap_eV": 1.23, "r2scan_rvv10_gap_without_spin_orbit_coupling_eV": 0.47, "spin_orbit_coupling_included": true, "bare_ionisation_energy_eV": 6.0, "bare_electron_affinity_eV": 4.77}, "fit": "2 cells of RuSe₂(100) on 2 of CdSiAs₂(101), with [010] along [010], in 73.2 Å² and 176 atoms; the film is strained by +4.2% and −1.0% in the plane and −0.7% along its normal", "values": {"valence_offset_eV": -0.56, "conduction_offset_eV": -0.79, "work_of_separation_J_per_m2": 0.59, "shortest_distance_across_A": 2.44, "interface_dipole_eV": 0.33, "alignment": "staggered (type II), with the lower conduction edge in RuSe₂ and the higher valence edge in CdSiAs₂"}, "standard_errors": {}, "definitions": {"valence_offset_eV": "The film's valence edge less the substrate's.", "conduction_offset_eV": "The film's conduction edge less the substrate's.", "work_of_separation_J_per_m2": "The energy to part the interface into two relaxed slabs, with the film still strained.", "shortest_distance_across_A": "The shortest distance between an atom of the substrate and one of the film.", "interface_dipole_eV": "How far joining raises the film's levels against the substrate's, from where a common vacuum level puts them."}, "search": ["the learned potential PET-MAD, with D3's dispersion, relaxed 32 placings, and has a work of separation of 0.66 J/m² for this one", "CdSiAs₂(101) is made neutral by a partly filled outer plane, and ends, before relaxing and in 2 cells of its face, in Cd, As at 0.6 Å, Cd at 1.3 Å, As₂ at 2.2 Å", "RuSe₂ ends, before relaxing and in one cell of its face, in Se₂, Ru₂ at 0.7 Å, Se₂ at 1.4 Å, Se₂ at 3.0 Å"], "other_endings": [], "bonding": "shortest distance across 2.44 Å (Ru–As, the film's atom first); contacts within 1.17 times their covalent radii and 0.7 Å of both atoms' shortest: Ru–As 1.4 per nm² at 2.44 Å, Ru–Cd 1.4 per nm² at 2.85 Å, Se–Cd 1.4 per nm² at 3.08 Å", "structure": {"cell_A": [[5.9, 0.0, 0.0], [0.0, 12.41, 0.0], [0.0, 0.0, 64.0]], "symbols": "Cd As Cd As As Si Si As As Si Si As As Cd Cd As As Cd Cd As As Si Si As As Si Si As As Cd Cd As As Cd Cd As As Si Si As As Si Si As As Cd Cd As As Cd Cd As As Si Si As As Si Si As As Cd Cd As As Cd Cd As As Si Si As As Si Si As As Cd As Cd Se Se Ru Ru Se Se Se Se Ru Ru Se Se Se Se Ru Ru Se Se Se Se Ru Ru Se Se Se Se Ru Ru Se Se Se Se Ru Ru Se Se Se Se Ru Ru Se Se Se Se Ru Ru Se Se Se Se Ru Ru Se Se Se Se Ru Ru Se Se Se Se Ru Ru Se Se Se Se Ru Ru Se Se Se Se Ru Ru Se Se Se Se Ru Ru Se Se Se Se Ru Ru Se Se Se Se Ru Ru Se Se", "substrate_atoms": 80, "positions_from_the_learned_potential_A": [[2.83, 5.12, 7.69], [0.9, 6.64, 7.21], [2.5, 8.33, 8.49], [1.25, 10.63, 8.78], [4.67, 3.94, 8.93], [2.62, 12.16, 9.86], [0.03, 5.95, 9.28], [4.63, 7.86, 9.98], [1.67, 1.82, 9.7], [5.86, 9.78, 10.58], [3.01, 3.57, 10.62], [4.48, 11.65, 11.1], [1.49, 5.36, 11.08], [0.1, 1.31, 11.83], [2.93, 7.39, 11.94], [1.22, 9.31, 12.54], [4.2, 3.09, 12.58], [2.95, 11.2, 13.2], [0.0, 4.99, 13.2], [1.48, 0.8, 14.06], [4.42, 7.01, 14.06], [2.95, 2.59, 14.5], [0.0, 8.8, 14.5], [4.66, 10.7, 15.15], [1.71, 4.5, 15.15], [0.0, 0.19, 15.8], [2.95, 6.4, 15.8], [4.42, 1.98, 16.24], [1.48, 8.19, 16.24], [0.0, 4.0, 17.1], [2.95, 10.2, 17.1], [1.24, 12.1, 17.75], [4.19, 5.9, 17.75], [2.95, 1.59, 18.39], [0.0, 7.8, 18.39], [1.48, 3.61, 19.25], [4.42, 9.81, 19.25], [2.95, 5.4, 19.69], [0.0, 11.6, 19.69], [4.66, 1.09, 20.34], [1.71, 7.3, 20.34], [0.0, 3.0, 20.99], [2.95, 9.2, 20.99], [4.42, 4.79, 21.43], [1.48, 10.99, 21.43], [0.0, 6.8, 22.29], [2.95, 0.6, 22.29], [1.24, 2.5, 22.94], [4.19, 8.7, 22.94], [2.95, 4.4, 23.58], [0.0, 10.6, 23.58], [1.48, 6.41, 24.44], [4.42, 0.21, 24.44], [2.95, 8.2, 24.88], [0.0, 2.0, 24.88], [4.66, 3.9, 25.53], [1.71, 10.1, 25.53], [0.0, 5.8, 26.18], [2.95, 12.01, 26.18], [4.42, 7.59, 26.62], [1.48, 1.38, 26.62], [0.0, 9.61, 27.48], [2.95, 3.4, 27.48], [1.26, 5.34, 28.06], [4.17, 11.48, 28.17], [3.01, 7.14, 28.88], [0.01, 0.96, 28.78], [1.53, 9.21, 29.64], [4.45, 3.0, 29.54], [2.98, 11.03, 30.19], [0.02, 4.82, 29.96], [4.64, 6.6, 30.97], [1.7, 0.52, 30.75], [5.74, 8.67, 31.09], [2.88, 2.53, 31.28], [4.27, 10.23, 32.05], [1.73, 4.56, 31.52], [5.62, 0.09, 32.44], [4.24, 2.25, 33.14], [5.38, 4.6, 32.98], [4.07, 2.75, 56.79], [5.57, 12.06, 56.79], [0.32, 1.87, 55.99], [3.41, 11.18, 55.99], [2.63, 1.18, 55.5], [1.11, 4.28, 55.5], [4.05, 4.31, 53.84], [5.59, 1.21, 53.84], [0.4, 11.29, 53.17], [3.35, 1.98, 53.17], [2.64, 12.06, 52.46], [1.11, 2.75, 52.46], [4.05, 2.73, 50.91], [5.6, 12.04, 50.91], [0.4, 1.98, 50.2], [3.35, 11.28, 50.2], [2.65, 1.23, 49.5], [1.1, 4.33, 49.51], [4.05, 4.33, 47.95], [5.6, 1.23, 47.95], [0.4, 11.28, 47.25], [3.34, 1.98, 47.25], [2.64, 12.04, 46.54], [1.1, 2.73, 46.54], [4.05, 2.73, 44.99], [5.6, 12.04, 44.99], [0.4, 1.98, 44.29], [3.35, 11.28, 44.29], [2.65, 1.23, 43.59], [1.1, 4.33, 43.59], [4.05, 4.33, 42.03], [5.6, 1.23, 42.03], [0.4, 11.28, 41.33], [3.34, 1.98, 41.33], [2.64, 12.04, 40.63], [1.1, 2.73, 40.63], [4.05, 2.75, 39.07], [5.58, 12.05, 39.07], [0.4, 1.97, 38.39], [3.34, 11.29, 38.36], [2.65, 1.22, 37.69], [1.11, 4.31, 37.72], [4.08, 4.31, 36.07], [5.6, 1.2, 36.08], [0.44, 11.21, 35.5], [3.33, 1.93, 35.43], [2.59, 12.06, 34.71], [1.16, 2.78, 34.81], [4.07, 8.96, 56.79], [5.57, 5.85, 56.79], [0.32, 8.08, 55.99], [3.41, 4.97, 55.99], [2.63, 7.38, 55.5], [1.11, 10.49, 55.5], [4.05, 10.52, 53.84], [5.59, 7.41, 53.84], [0.4, 5.09, 53.17], [3.35, 8.19, 53.17], [2.64, 5.86, 52.46], [1.11, 8.96, 52.46], [4.05, 8.93, 50.91], [5.6, 5.83, 50.91], [0.4, 8.18, 50.2], [3.35, 5.08, 50.2], [2.65, 7.43, 49.5], [1.1, 10.54, 49.51], [4.05, 10.53, 47.95], [5.6, 7.43, 47.95], [0.4, 5.08, 47.25], [3.34, 8.18, 47.25], [2.64, 5.83, 46.54], [1.1, 8.93, 46.54], [4.05, 8.93, 44.99], [5.6, 5.83, 44.99], [0.4, 8.18, 44.29], [3.35, 5.08, 44.29], [2.65, 7.43, 43.59], [1.1, 10.54, 43.59], [4.05, 10.53, 42.03], [5.6, 7.43, 42.03], [0.4, 5.08, 41.33], [3.34, 8.18, 41.33], [2.64, 5.83, 40.63], [1.1, 8.93, 40.63], [4.06, 8.95, 39.06], [5.6, 5.86, 39.07], [0.4, 8.19, 38.34], [3.36, 5.08, 38.37], [2.65, 7.43, 37.66], [1.1, 10.52, 37.67], [4.04, 10.5, 36.02], [5.58, 7.4, 36.0], [0.48, 5.03, 35.54], [3.28, 8.11, 35.49], [2.65, 5.88, 34.73], [1.1, 8.97, 34.67]], "relaxed_positions_A": [[2.83, 5.12, 7.69], [0.9, 6.64, 7.21], [2.5, 8.33, 8.49], [1.25, 10.63, 8.78], [4.67, 3.94, 8.93], [2.62, 12.16, 9.86], [0.03, 5.95, 9.28], [4.63, 7.86, 9.98], [1.67, 1.82, 9.7], [5.86, 9.78, 10.58], [3.01, 3.57, 10.62], [4.48, 11.65, 11.1], [1.49, 5.36, 11.08], [0.1, 1.31, 11.83], [2.93, 7.39, 11.94], [1.22, 9.31, 12.54], [4.2, 3.09, 12.58], [2.95, 11.2, 13.2], [0.0, 4.99, 13.2], [1.48, 0.8, 14.06], [4.42, 7.01, 14.06], [2.95, 2.59, 14.5], [0.0, 8.8, 14.5], [4.66, 10.7, 15.15], [1.71, 4.5, 15.15], [0.0, 0.19, 15.8], [2.95, 6.4, 15.8], [4.42, 1.98, 16.24], [1.48, 8.19, 16.24], [0.0, 4.0, 17.1], [2.95, 10.2, 17.1], [1.24, 12.1, 17.75], [4.19, 5.9, 17.75], [2.95, 1.59, 18.39], [0.0, 7.8, 18.39], [1.48, 3.61, 19.25], [4.42, 9.81, 19.25], [2.95, 5.4, 19.69], [0.0, 11.6, 19.69], [4.66, 1.09, 20.34], [1.71, 7.3, 20.34], [0.0, 3.0, 20.99], [2.95, 9.2, 20.99], [4.42, 4.79, 21.43], [1.48, 10.99, 21.43], [0.0, 6.8, 22.29], [2.95, 0.6, 22.29], [1.24, 2.5, 22.94], [4.19, 8.7, 22.94], [2.95, 4.4, 23.58], [0.0, 10.6, 23.58], [1.48, 6.41, 24.44], [4.42, 0.21, 24.44], [2.95, 8.2, 24.88], [0.0, 2.0, 24.88], [4.66, 3.9, 25.53], [1.71, 10.1, 25.53], [0.0, 5.8, 26.18], [2.95, 12.01, 26.18], [4.42, 7.59, 26.62], [1.48, 1.38, 26.62], [0.0, 9.61, 27.48], [2.95, 3.4, 27.48], [1.26, 5.35, 28.06], [4.18, 11.5, 28.17], [3.01, 7.16, 28.86], [-0.02, 1.01, 28.76], [1.56, 9.24, 29.65], [4.42, 3.05, 29.59], [2.97, 11.09, 30.18], [0.01, 4.88, 29.97], [4.63, 6.65, 30.96], [1.67, 0.56, 30.74], [5.66, 8.73, 30.96], [2.84, 2.56, 31.31], [4.26, 10.26, 32.06], [1.7, 4.65, 31.57], [5.63, 0.13, 32.44], [4.17, 2.19, 33.18], [5.34, 4.47, 32.96], [4.08, 2.71, 56.78], [5.58, 12.02, 56.78], [0.34, 1.84, 55.98], [3.43, 11.14, 55.99], [2.65, 1.14, 55.49], [1.12, 4.24, 55.49], [4.07, 4.28, 53.84], [5.61, 1.17, 53.83], [0.42, 11.26, 53.16], [3.36, 1.95, 53.16], [2.65, 12.03, 52.46], [1.13, 2.72, 52.46], [4.07, 2.69, 50.9], [5.61, 12.0, 50.9], [0.41, 1.94, 50.2], [3.37, 11.25, 50.2], [2.66, 1.19, 49.5], [1.12, 4.29, 49.5], [4.06, 4.29, 47.94], [5.61, 1.19, 47.94], [0.41, 11.25, 47.24], [3.36, 1.94, 47.24], [2.66, 12.0, 46.54], [1.12, 2.69, 46.54], [4.07, 2.69, 44.98], [5.61, 12.0, 44.98], [0.41, 1.94, 44.28], [3.37, 11.25, 44.28], [2.66, 1.19, 43.58], [1.12, 4.29, 43.58], [4.06, 4.29, 42.02], [5.61, 1.19, 42.02], [0.41, 11.25, 41.32], [3.36, 1.94, 41.32], [2.66, 12.0, 40.62], [1.12, 2.69, 40.62], [4.06, 2.69, 39.07], [5.6, 12.01, 39.07], [0.41, 1.93, 38.38], [3.36, 11.26, 38.36], [2.66, 1.18, 37.69], [1.14, 4.24, 37.7], [4.13, 4.26, 36.1], [5.63, 1.15, 36.08], [0.46, 11.17, 35.49], [3.35, 1.87, 35.46], [2.62, 12.04, 34.71], [1.2, 2.72, 34.77], [4.08, 8.92, 56.78], [5.58, 5.82, 56.78], [0.34, 8.04, 55.98], [3.43, 4.94, 55.99], [2.65, 7.35, 55.49], [1.12, 10.45, 55.49], [4.07, 10.48, 53.84], [5.61, 7.38, 53.83], [0.42, 5.05, 53.16], [3.36, 8.15, 53.16], [2.65, 5.82, 52.46], [1.13, 8.92, 52.46], [4.07, 8.9, 50.9], [5.61, 5.8, 50.9], [0.41, 8.15, 50.2], [3.37, 5.04, 50.2], [2.66, 7.4, 49.5], [1.12, 10.5, 49.5], [4.06, 10.5, 47.94], [5.61, 7.4, 47.94], [0.41, 5.04, 47.24], [3.36, 8.15, 47.24], [2.66, 5.8, 46.54], [1.12, 8.9, 46.54], [4.07, 8.9, 44.98], [5.61, 5.8, 44.98], [0.41, 8.15, 44.28], [3.37, 5.04, 44.28], [2.66, 7.4, 43.58], [1.12, 10.5, 43.58], [4.06, 10.5, 42.02], [5.61, 7.4, 42.02], [0.41, 5.04, 41.32], [3.36, 8.15, 41.32], [2.66, 5.8, 40.62], [1.12, 8.9, 40.62], [4.07, 8.91, 39.06], [5.61, 5.8, 39.07], [0.42, 8.15, 38.34], [3.37, 5.04, 38.36], [2.67, 7.39, 37.65], [1.12, 10.5, 37.66], [4.07, 10.47, 36.05], [5.63, 7.37, 36.02], [0.55, 4.99, 35.53], [3.33, 8.08, 35.49], [2.73, 5.85, 34.73], [1.16, 8.96, 34.69]], "largest_force_eV_per_A": 0.047}, "notes_on_the_results": {"warnings": ["CdSiAs₂'s bare levels, and so the dipole, are those of its partly filled plane, and may be far from a real surface's. So may the line-up, where the crystals hardly bond.", "The joined cell has rearranged, moving an atom of Cd in CdSiAs₂ by 1.3 Å, and another search could end elsewhere."]}, "run_times": ["structure search with the learned potential PET-MAD and D3 (176 atoms): 287 s on 16 vCPUs (Intel Xeon).", "r²SCAN+rVV10 potentials and edges of a bulk crystal in our DFT code, 2 runs (8 to 12 atoms): 6 to 9 s each on 16 vCPUs (AMD EPYC, Intel Xeon).", "HSE06 band edges of a bulk crystal in our DFT code, 2 runs (8 to 12 atoms): 12 to 13 s each on 16 vCPUs (AMD EPYC).", "r²SCAN+rVV10 relaxation of a slab in our DFT code, 3 runs (80 to 176 atoms): 94 to 946 s each on 16 vCPUs (AMD EPYC, Intel Xeon).", "r²SCAN+rVV10 single point of a slab in our DFT code, 3 runs (80 to 176 atoms): 78 to 346 s each on 16 vCPUs (Intel Xeon)."]}